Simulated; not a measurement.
{"formula": "Sc3Mg3IrGe2", "space_group": "P-62m", "property": "Bader charges", "method": {"name": "r²SCAN, with Bader's analysis of the density", "program": "our DFT code", "known_error": "In our tests on over 100 crystals, our DFT code's and VASP's mean charges of an element differed by 0.01 e in the median, and by about 0.3 e at most, in perchlorates, where our DFT code's match a calculation with all the electrons."}, "notes": ["A Bader charge is not an oxidation state: in a salt it's usually smaller, and in an alloy it also counts how the atoms share the space.", "Our own script averages the atoms' charges, and gives any maximum of the density on a bond between two like atoms of a non-metal or metalloid to those atoms.", "Electrons between the atoms, as in an electride, count as an atom's unless the density has a maximum there.", "The values leave out spin–orbit coupling."], "values": {"mean_charges_e": {"Sc": 1.53, "Mg": 1.51, "Ir": -4.08, "Ge": -2.52}, "mean_basin_volumes_Å3": {"Sc": 12.6, "Mg": 6.1, "Ir": 44.7, "Ge": 35.3}}, "structure": {"cell": {"a": 6.957, "c": 4.093}, "sites": [["Sc", "3f", 0.4083, 0, 0], ["Mg", "3g", 0.7567, 0, 0.5], ["Ir", "1a", 0, 0, 0], ["Ge", "2d", "1/3", "2/3", 0.5]], "relaxed_in": "r²SCAN", "starting_structure": "a guess, made by putting other elements into another crystal's structure, and relaxing or resizing it with learned potentials"}, "ground_state": {"method": "r²SCAN", "program": "our DFT code", "energy_above_hull_meV_per_atom": 0, "magnetic_order": "none"}, "run_times": {"this_property": ["Our DFT code, r²SCAN single point with Bader charges (9 atoms, 588 k-points): 25 s on 4 vCPUs (AMD EPYC)."]}}